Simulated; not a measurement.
{"property": "how strain changes a point defect's energies", "host": "germanium", "formula": "Ge", "defect": "C on a site of Ge paired with a vacancy of Ge", "symbol": "C_Ge–v_Ge", "method": "Plane-wave PAW DFT, in a supercell of 256 sites with one k-point away from Γ, Gaussian smearing of 0.01 eV and no symmetry, at 0 K and without vibrations, dispersion or spin–orbit coupling. Each charge starts from its own lowest site, structure and spin, which a search of many sites, rebonded shapes and random moves had found in r²SCAN and HSE06, without strain and with an older build. Other low shapes or spins were tried again here, and any that came lower was taken. HSE06 relaxed the atoms to 0.005 eV/Å without strain, and to 0.01 at each strain of the series. DD-r²SCAN and r²SCAN each moved the atoms again, without strain. Each method has its own lattice and elastic constants, and its cutoff's middle is 390 eV in HSE06, 450 eV in DD-r²SCAN and 450 eV in r²SCAN. DD-r²SCAN is a dielectric-dependent global hybrid on r²SCAN, whose 5.8% of exact exchange is the inverse of r²SCAN's optical permittivity. Each relaxed cell was searched for lower electronic states, with an open shell's net spin held. A strained one starts from the unstrained structure and magnetic order, so another form may come lower under strain. Dipoles come from the stress less the perfect supercell's, averaged over the defect's own symmetry. Charged formation energies have Kumagai and Oba's correction, with r²SCAN's static permittivity and its slope in the strain. Their dipoles take the band edge's own slope, in place of the program's estimated offset.", "known_error": "Against measurements, and as a share of their mean size, HSE06 missed the volumes of 12 dopants in Si, Ge, GaAs and diamond by 20% on average, the pressure shifts of 16 levels in Si, Ge, GaAs and InP by 19%, and the traceless dipoles of 6 defects in Si and diamond by 26%, with every clear sign right. Most of those levels' shifts are largely the band's own. No other host was checked, and so no oxide or nitride.", "definitions": "Strain and stress are positive in tension. The conventional cell's a lies along x and its b in the plane of x and y, and tensors are listed as xx, yy, zz, yz, xz and xy. The elastic dipole is minus the formation energy's slope in the strain, with the atoms' chemical potentials fixed. The relaxation volume is that energy's slope in the pressure, where 1 Å³ is 6.24 meV/GPa. It's the crystal's change of volume at a fixed number of sites. An atom's listed neighbours are only its nearest, and may leave out bonds that are over about a tenth longer. So these volumes and the series leave out the new site that a vacancy's atom may take elsewhere, which its formation volume and enthalpy would include. A charged defect's values depend on where its electrons go, and have the Fermi level tied to the valence band's top unless they name the conduction band. Where a strain splits either edge, dipoles and slopes take its mean, while the series takes the highest valence state and the lowest conduction one. Germanium's gap and conduction edge are taken at L, as in the real crystal, though a method can put Γ lower. Under biaxial strain the crystal is a film on the named plane with a free face, and under uniaxial stress a bar along the named direction with free sides, both by linear elasticity. Slopes are for the printed orientation under each equivalent plane or direction. The series takes at each sign the one that lowers the energy most, as if the defect could turn. Each charge is oriented and turned by itself, so the difference of two charges' printed slopes needn't be a level's.", "notes": ["In this host relaxation volumes, and the slopes that follow from them, depend on the supercell's size. In r²SCAN a larger supercell changed 9 of 13 tested states' relaxation volumes in this host by 12 to 36%.", "At the charge 0: Another spin lay close in the search, so the spin is uncertain.", "At the charge -1: Another spin lay close in the search, so the spin is uncertain.", "By the search it can also take the charge -3, at which it wasn't strained."], "host_crystal": {"space_group": "Fd-3m", "a_b_c_Å": {"HSE06": [5.686, 5.686, 5.686], "DD-r²SCAN": [5.667, 5.667, 5.667], "r²SCAN": [5.676, 5.676, 5.676]}, "volume_per_atom_Å3": {"HSE06": 22.98, "DD-r²SCAN": 22.75, "r²SCAN": 22.86}, "bulk_modulus_GPa": {"HSE06": 72, "DD-r²SCAN": 74, "r²SCAN": 72}, "elastic_constants_in_HSE06_GPa": {"C11": 128, "C12": 44, "C44": 68}, "band_gap_eV": {"HSE06": 0.74, "DD-r²SCAN": 0.67, "r²SCAN": 0.43}, "gap_under_pressure_meV_per_GPa": {"HSE06": 50.6, "DD-r²SCAN": 48.3, "r²SCAN": 46.5}, "dipole_to_add_per_unit_charge_for_the_conduction_band_in_HSE06_eV": [3.7, 3.7, 3.7, 0.0, 0.0, 0.0]}, "states": [{"charge": 0, "net_spin_μB": 2, "structure_in_HSE06": {"point_group_within_0.04_Å": "m", "in_words": "One C has 3 Ge at 1.99 to 2.00 Å, and lies 0.57 Å from a site of Ge, which in the perfect crystal has 4 neighbours at a mean 2.46 Å. A site of Ge, which in the perfect crystal has 4 neighbours at a mean 2.46 Å, is empty, with 2 Ge at 2.11 Å, 1 Ge at 2.29 Å and 1 C at 3.03 Å from its middle. The host's other largest moves are Ge by 0.41 Å, Ge by 0.41 Å, Ge by 0.35 Å and Ge by 0.34 Å. The largest moments, in μB, are 0.52 on C and 0.35 on Ge.", "nearest_atoms_Å": ["C 0.88 0.88 -0.88", "Ge -0.59 1.83 -1.83", "Ge 1.84 1.82 0.59", "Ge 1.84 -0.59 -1.82", "Ge -2.25 0.23 2.05", "Ge -2.25 -2.05 -0.23", "Ge 0.40 -2.22 2.22"]}, "Bader_charges_and_volumes_in_HSE06": "C -1.21 e and 19.3 Å³", "elastic_dipole_eV": {"HSE06": [-10.9, -15.9, -15.9, -10.2, -4.5, 4.5], "DD-r²SCAN": [-11.2, -15.6, -15.6, -9.6, -4.4, 4.4], "r²SCAN": [-11.5, -15.3, -15.3, -9.1, -4.4, 4.4]}, "relaxation_volume_Å3": {"HSE06": -31.6, "DD-r²SCAN": -30.8, "r²SCAN": -31.4}, "slopes_of_the_formation_energy": {"meV_per_%_of_biaxial_strain": {"(0 0 1), (0 1 0)": {"HSE06": 158, "DD-r²SCAN": 159, "r²SCAN": 161}, "(1 0 0)": {"HSE06": 242, "DD-r²SCAN": 235, "r²SCAN": 227}}, "meV_per_%_of_strain_under_uniaxial_stress": {"[1 1 0], [1 0 -1]": {"HSE06": 31, "DD-r²SCAN": 33, "r²SCAN": 34}, "[1 -1 0], [1 0 1]": {"HSE06": 123, "DD-r²SCAN": 123, "r²SCAN": 124}, "[0 1 1]": {"HSE06": 222, "DD-r²SCAN": 213, "r²SCAN": 204}, "[0 1 -1]": {"HSE06": 15, "DD-r²SCAN": 17, "r²SCAN": 18}}}}, {"charge": -1, "net_spin_μB": 3, "structure_in_HSE06": {"point_group_within_0.04_Å": "3m", "in_words": "One C has 3 Ge at 2.00 Å, and lies 0.56 Å from a site of Ge, which in the perfect crystal has 4 neighbours at a mean 2.46 Å. A site of Ge, which in the perfect crystal has 4 neighbours at a mean 2.46 Å, is empty, with 3 Ge at 2.12 to 2.13 Å and 1 C at 3.03 Å from its middle. The host's other largest moves are Ge by 0.35 Å, Ge by 0.35 Å, Ge by 0.35 Å and Ge by 0.34 Å. The largest moments, in μB, are 0.52 on C, 0.26 on Ge, 0.26 on Ge and 0.26 on Ge.", "nearest_atoms_Å": ["C -0.87 0.87 0.87", "Ge 0.60 1.82 1.82", "Ge -1.82 1.82 -0.60", "Ge -1.82 -0.60 1.82", "Ge 2.13 -2.13 0.28", "Ge -0.28 -2.13 -2.13", "Ge 2.13 0.28 -2.13"]}, "Bader_charges_and_volumes_in_HSE06": "C -1.20 e and 19.1 Å³", "elastic_dipole_eV": {"HSE06": [-14.2, -14.2, -14.2, 4.9, -4.9, -4.9], "DD-r²SCAN": [-14.1, -14.1, -14.1, 4.7, -4.7, -4.7], "r²SCAN": [-14.1, -14.1, -14.1, 4.6, -4.6, -4.6]}, "relaxation_volume_Å3": {"HSE06": -31.4, "DD-r²SCAN": -30.7, "r²SCAN": -31.4}, "relaxation_volume_with_the_Fermi_level_at_the_conduction_band_Å3": {"HSE06": -39.6, "DD-r²SCAN": -38.5, "r²SCAN": -38.9}, "slopes_of_the_formation_energy": {"meV_per_%_of_biaxial_strain": {"(0 0 1), (0 1 0), (1 0 0)": {"HSE06": 185, "DD-r²SCAN": 184, "r²SCAN": 183}}, "meV_per_%_of_strain_under_uniaxial_stress": {"[1 1 0], [1 0 1], [0 1 -1]": {"HSE06": 141, "DD-r²SCAN": 139, "r²SCAN": 137}, "[1 -1 0], [1 0 -1], [0 1 1]": {"HSE06": 40, "DD-r²SCAN": 42, "r²SCAN": 43}}}}, {"charge": -2, "net_spin_μB": 2, "structure_in_HSE06": {"point_group_within_0.04_Å": "m", "in_words": "One C has 3 Ge at 2.00 Å, and lies 0.56 Å from a site of Ge, which in the perfect crystal has 4 neighbours at a mean 2.46 Å. A site of Ge, which in the perfect crystal has 4 neighbours at a mean 2.46 Å, is empty, with 3 Ge at 2.02 to 2.05 Å and 1 C at 3.03 Å from its middle. The host's other largest moves are Ge by 0.45 Å, Ge by 0.44 Å, Ge by 0.44 Å and Ge by 0.34 Å. The largest moments, in μB, are 0.52 on C, 0.18 on Ge and 0.16 on Ge.", "nearest_atoms_Å": ["C -0.87 0.88 0.87", "Ge 0.61 1.83 1.81", "Ge -1.81 1.83 -0.61", "Ge -1.81 -0.61 1.82", "Ge 2.04 0.27 -2.05", "Ge 2.00 -2.17 0.23", "Ge -0.23 -2.17 -2.02"]}, "Bader_charges_and_volumes_in_HSE06": "C -1.20 e and 18.8 Å³", "elastic_dipole_eV": {"HSE06": [-15.8, -11.7, -15.8, 2.4, -6.7, -2.4], "DD-r²SCAN": [-15.7, -11.7, -15.7, 2.1, -6.4, -2.1], "r²SCAN": [-15.5, -11.7, -15.5, 2.1, -6.2, -2.1]}, "relaxation_volume_Å3": {"HSE06": -32.0, "DD-r²SCAN": -31.3, "r²SCAN": -31.8}, "relaxation_volume_with_the_Fermi_level_at_the_conduction_band_Å3": {"HSE06": -48.3, "DD-r²SCAN": -46.8, "r²SCAN": -46.7}, "slopes_of_the_formation_energy": {"meV_per_%_of_biaxial_strain": {"(0 0 1), (1 0 0)": {"HSE06": 166, "DD-r²SCAN": 165, "r²SCAN": 164}, "(0 1 0)": {"HSE06": 234, "DD-r²SCAN": 233, "r²SCAN": 229}}, "meV_per_%_of_strain_under_uniaxial_stress": {"[1 1 0], [0 1 -1]": {"HSE06": 106, "DD-r²SCAN": 103, "r²SCAN": 102}, "[1 -1 0], [0 1 1]": {"HSE06": 56, "DD-r²SCAN": 59, "r²SCAN": 59}, "[1 0 -1]": {"HSE06": 46, "DD-r²SCAN": 49, "r²SCAN": 49}, "[1 0 1]": {"HSE06": 183, "DD-r²SCAN": 180, "r²SCAN": 175}}}}], "levels": [{"transition": "(0/-1)", "above_the_valence_band_eV": {"HSE06": 0.17, "DD-r²SCAN": 0.12, "r²SCAN": 0.04}, "growth_of_its_distance_from_the_valence_band_meV_per_GPa": {"HSE06": 1, "DD-r²SCAN": 0, "r²SCAN": 0}, "growth_of_its_distance_from_the_conduction_band_meV_per_GPa": {"HSE06": 49, "DD-r²SCAN": 48, "r²SCAN": 47}}, {"transition": "(-1/-2)", "above_the_valence_band_eV": {"HSE06": 0.46, "DD-r²SCAN": 0.42, "r²SCAN": 0.3}, "growth_of_its_distance_from_the_valence_band_meV_per_GPa": {"HSE06": -4, "DD-r²SCAN": -3, "r²SCAN": -2}, "growth_of_its_distance_from_the_conduction_band_meV_per_GPa": {"HSE06": 54, "DD-r²SCAN": 52, "r²SCAN": 49}}], "agreement_of_the_methods": "Each of the defect's volumes and slopes has 3 methods. Of the 22 that aren't close to zero, they agree on every sign, and their range is a median 3% of the largest size.", "series_in_HSE06": {"hydrostatic_pressure": {"volume_change_%": [-1.5, 0.0, 1.5], "pressure_GPa": [1.13, 0.0, -1.04], "band_gap_eV": [0.796, 0.74, 0.686], "charge_0": {"change_in_formation_energy_meV": [-228, 0, 201], "mean_distance_from_C_to_its_3_nearest_Ge_Å": [1.986, 1.994, 2.003], "mean_distance_from_an_empty_site_of_Ge_to_its_neighbours_Å": [2.34, 2.388, 2.433]}, "charge_-1": {"change_in_formation_energy_meV": [-226, 0, 200], "mean_distance_from_C_to_its_3_nearest_Ge_Å": [1.987, 1.995, 2.004], "mean_distance_from_an_empty_site_of_Ge_to_its_neighbours_Å": [2.311, 2.351, 2.391]}, "charge_-2": {"change_in_formation_energy_meV": [-231, 0, 206], "mean_distance_from_C_to_its_3_nearest_Ge_Å": [1.988, 1.996, 2.005], "mean_distance_from_an_empty_site_of_Ge_to_its_neighbours_Å": [2.249, 2.284, 2.319]}, "(0/-1)_above_the_valence_band_eV": [0.172, 0.169, 0.168], "(-1/-2)_above_the_valence_band_eV": [0.456, 0.462, 0.468]}, "biaxial_strain_on_(0 0 1)_unless_another_is_named": {"strain_%": [-2.0, -1.0, 0.0, 1.0, 2.0], "stress_GPa": [-3.05, -1.47, 0.0, 1.36, 2.62], "volume_change_per_unit_strain": 1.3, "band_gap_eV": [0.715, 0.735, 0.74, 0.598, 0.45], "rise_of_the_valence_top_beyond_its_mean_slope_meV": [101, 48, 0, 91, 179], "what_spin–orbit_coupling_would_add_to_that_rise_meV": [1, 0, 0, -35, -54], "charge_0": {"plane": ["(1 0 0)", "(1 0 0)", null, "(0 0 1)", "(0 0 1)"], "change_in_formation_energy_meV": [-591, -270, 0, 136, 234], "mean_distance_from_C_to_its_3_nearest_Ge_Å": [1.979, 1.987, 1.994, 2.001, 2.008], "mean_distance_from_an_empty_site_of_Ge_to_its_neighbours_Å": [2.321, 2.351, 2.388, 2.427, 2.468]}, "charge_-1": {"change_in_formation_energy_meV": [-556, -254, 0, 74, 113], "mean_distance_from_C_to_its_3_nearest_Ge_Å": [1.98, 1.988, 1.995, 2.002, 2.008], "mean_distance_from_an_empty_site_of_Ge_to_its_neighbours_Å": [2.28, 2.317, 2.351, 2.389, 2.425]}, "charge_-2": {"plane": ["(0 1 0)", "(0 1 0)", null, "(0 0 1)", "(0 0 1)"], "change_in_formation_energy_meV": [-772, -357, 0, -42, -113], "mean_distance_from_C_to_its_3_nearest_Ge_Å": [1.98, 1.989, 1.996, 2.003, 2.009], "mean_distance_from_an_empty_site_of_Ge_to_its_neighbours_Å": [2.227, 2.255, 2.284, 2.32, 2.351]}, "(0/-1)_above_the_valence_band_eV": [0.204, 0.185, 0.169, 0.107, 0.047], "(-1/-2)_above_the_valence_band_eV": [0.246, 0.359, 0.462, 0.346, 0.236]}, "uniaxial_stress_along_[1 1 0]_unless_another_is_named": {"strain_%": [-1.0, 0.0, 1.0], "stress_GPa": [-1.42, 0.0, 1.35], "volume_change_per_unit_strain": 0.64, "band_gap_eV": [0.639, 0.74, 0.616], "rise_of_the_valence_top_beyond_its_mean_slope_meV": [68, 0, 44], "what_spin–orbit_coupling_would_add_to_that_rise_meV": [-27, 0, -12], "charge_0": {"direction": ["[0 1 1]", null, "[0 1 -1]"], "change_in_formation_energy_meV": [-238, 0, 7], "mean_distance_from_C_to_its_3_nearest_Ge_Å": [1.99, 1.994, 1.996], "mean_distance_from_an_empty_site_of_Ge_to_its_neighbours_Å": [2.37, 2.388, 2.403]}, "charge_-1": {"direction": ["[1 1 0]", null, "[1 -1 0]"], "change_in_formation_energy_meV": [-220, 0, -13], "mean_distance_from_C_to_its_3_nearest_Ge_Å": [1.991, 1.995, 1.997], "mean_distance_from_an_empty_site_of_Ge_to_its_neighbours_Å": [2.335, 2.351, 2.369]}, "charge_-2": {"direction": ["[1 0 1]", null, "[1 0 -1]"], "change_in_formation_energy_meV": [-332, 0, -52], "mean_distance_from_C_to_its_3_nearest_Ge_Å": [1.992, 1.996, 1.998], "mean_distance_from_an_empty_site_of_Ge_to_its_neighbours_Å": [2.27, 2.284, 2.299]}, "(0/-1)_above_the_valence_band_eV": [0.187, 0.169, 0.15], "(-1/-2)_above_the_valence_band_eV": [0.349, 0.462, 0.422]}}, "run_times": ["r²SCAN relaxation and search for lower states of the perfect supercell, in the DFT code (256 atoms): 252 s on 32 vCPUs (AMD EPYC).", "r²SCAN relaxation, in the DFT code, 5 runs (255 atoms): 437 to 1,360 s each on 32 vCPUs (AMD EPYC 9755).", "r²SCAN relaxation, in the DFT code (255 atoms): 738 s on 16 vCPUs (AMD EPYC 9755).", "HSE06 relaxation and search for lower states of the perfect supercell, in the DFT code (256 atoms): 84 s on one H200.", "HSE06 relaxation, in the DFT code, 4 runs (255 atoms): 43 to 55 s each on one H100.", "HSE06 relaxation and search for lower states, in the DFT code, 3 runs (255 atoms): 107 to 138 s each on one H100.", "HSE06 relaxations and searches for lower states under strain of the perfect supercell, in the DFT code, 10 runs (256 atoms): 146 to 286 s each on one H200.", "HSE06 relaxations and searches for lower states under strain, in the DFT code, 3 runs (255 atoms): 760 to 794 s each on one H100.", "DD-r²SCAN relaxation and search for lower states of the perfect supercell, in the DFT code (256 atoms): 108 s on one H200.", "DD-r²SCAN relaxation and search for lower states, in the DFT code, 3 runs (255 atoms): 129 to 168 s each on one H100.", "r²SCAN relaxation and search for lower states, in the DFT code, 3 runs (255 atoms): 981 to 1,714 s each on 32 vCPUs (AMD EPYC 9755)."]}